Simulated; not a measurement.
{"material": "amorphous Si₁₆Ga₁₃Te₅₆.₁Se₁₄.₉", "family": "chalcogenide glasses", "design": {"Ge": 0, "As": 0, "Sb": 0, "Si": 16, "Ga": 13, "chalcogens": {"Te": 79, "Se": 21}}, "nominal_atomic_percent": {"Si": 16, "Ga": 13, "Te": 56.09, "Se": 14.91}, "method": "One small cell of this glass, which a learned potential quenched from the melt. r²SCAN-D3 in the DFT code relaxed the atoms without spin, in a cell whose volume the potential had set, and HSE06 was run on the result. A gap lies between a cell's highest filled and lowest empty levels at Γ. The gap without tail states leaves about four orbitals per hundred atoms out of each band. The formation energy is from the elements' crystals, with no correction. The quench is many orders of magnitude faster than any real melt's, and the glass has no hydrogen or pores, so a deposited film may be denser or lighter. This composition may crystallise or unmix when it is really melted. In tests r²SCAN-D3 lowered the potential's resting cells by 20 to 75 meV/atom, so the potential's structures are approximate.", "check_against_measurements": "None of these values has been checked against measurements.", "atoms_in_the_cell": {"Ga": 10, "Se": 12, "Si": 13, "Te": 45}, "shows_crystalline_order": false, "formation_energy_ev_per_atom": -0.144, "r2scan_gap_ev": 0.726, "r2scan_gap_without_tail_states_ev": 1.32, "hse06_gap_ev": 1.135, "hse06_gap_without_tail_states_ev": 1.76, "relaxation": {"converged": true, "steps": 30, "energy_change_ev": -3.139, "largest_force_left_ev_per_angstrom": 0.043}, "structure_from_the_learned_potential": {"cubic_cell_side_angstrom": 14.087, "positions_angstrom": {"Ga": [[3.0, 13.042, 8.304], [6.963, 10.088, 0.561], [8.433, 13.011, 11.77], [8.772, 10.983, 3.698], [0.112, 5.746, 12.264], [13.735, 5.049, 6.325], [2.1, 6.291, 9.691], [3.418, 11.097, 1.918], [3.965, 11.938, 5.282], [12.501, 6.388, 3.427]], "Se": [[11.617, 6.407, 9.063], [0.514, 7.898, 10.959], [12.113, 13.438, 4.847], [7.153, 6.742, 6.829], [9.671, 0.557, 7.592], [1.018, 6.862, 7.554], [12.809, 9.849, 8.381], [0.54, 5.749, 4.239], [10.907, 10.673, 2.547], [4.706, 12.637, 3.166], [9.847, 4.066, 6.748], [8.358, 6.644, 10.259]], "Si": [[11.493, 5.692, 6.869], [5.518, 12.966, 13.363], [7.43, 6.625, 12.369], [10.031, 13.311, 5.806], [10.695, 13.573, 9.374], [6.688, 5.857, 8.913], [13.468, 7.74, 8.946], [0.566, 9.588, 2.664], [11.809, 11.179, 4.547], [13.092, 2.804, 13.972], [6.123, 3.893, 0.579], [8.125, 5.06, 5.593], [13.878, 11.253, 9.879]], "Te": [[0.084, 1.082, 12.433], [0.775, 1.321, 2.974], [13.893, 9.85, 5.058], [1.715, 12.963, 6.051], [13.05, 8.06, 1.294], [9.631, 11.414, 10.068], [0.927, 11.841, 1.644], [13.237, 10.756, 12.252], [3.916, 0.513, 0.339], [9.841, 10.79, 6.248], [4.531, 2.789, 13.02], [5.558, 12.958, 7.278], [4.238, 2.752, 7.904], [4.49, 5.46, 4.17], [0.272, 2.638, 6.958], [12.356, 13.298, 13.443], [11.914, 4.675, 12.769], [1.288, 6.608, 0.366], [10.938, 4.359, 2.783], [9.913, 1.025, 11.201], [13.198, 13.543, 8.99], [5.006, 5.976, 1.449], [0.902, 3.615, 1.377], [6.971, 2.272, 2.284], [8.712, 5.939, 3.255], [6.213, 3.364, 4.913], [2.253, 2.374, 5.08], [6.934, 9.327, 3.047], [1.516, 4.104, 10.863], [7.866, 12.69, 0.328], [5.976, 13.474, 10.976], [6.02, 10.275, 7.868], [2.914, 1.144, 9.729], [11.005, 7.576, 5.284], [4.525, 10.591, 13.583], [8.233, 13.528, 4.088], [4.239, 9.429, 5.939], [8.668, 8.586, 13.351], [4.913, 6.687, 12.442], [2.315, 11.001, 9.8], [4.604, 7.262, 9.588], [2.926, 8.671, 2.878], [11.375, 1.46, 1.119], [8.26, 4.485, 13.433], [6.588, 3.373, 9.272]]}}, "structure_relaxed_by_dft": {"cubic_cell_side_angstrom": 14.087, "positions_angstrom": {"Ga": [[2.857, 13.116, 8.08], [6.961, 10.172, 0.542], [8.482, 12.623, 11.738], [8.618, 11.061, 3.752], [0.145, 5.952, 12.406], [13.984, 4.999, 6.106], [2.561, 5.148, 9.357], [3.408, 11.345, 1.809], [4.11, 11.981, 5.084], [12.628, 6.626, 3.599]], "Se": [[11.807, 5.898, 9.121], [0.472, 7.862, 11.019], [11.776, 13.59, 5.046], [7.307, 6.743, 6.89], [9.452, 0.287, 7.976], [1.163, 6.435, 7.759], [12.908, 9.424, 8.313], [0.791, 6.104, 4.234], [10.797, 10.875, 2.559], [4.663, 12.972, 2.996], [9.983, 3.892, 6.72], [8.105, 6.66, 10.297]], "Si": [[11.71, 5.479, 6.836], [5.543, 13.071, 13.226], [7.278, 6.77, 12.457], [9.726, 13.218, 6.017], [10.694, 13.032, 9.404], [6.507, 5.838, 8.883], [13.56, 7.357, 9.071], [0.539, 9.99, 2.66], [11.679, 11.336, 4.595], [13.039, 3.094, 13.799], [6.244, 4.107, 0.929], [8.306, 5.066, 5.698], [13.957, 10.99, 9.691]], "Te": [[0.215, 1.72, 12.046], [13.904, 1.335, 2.577], [13.875, 10.187, 5.056], [1.664, 13.099, 5.609], [12.986, 8.337, 1.466], [9.634, 10.894, 10.173], [0.898, 12.102, 1.409], [13.138, 10.736, 12.058], [3.907, 0.734, 13.905], [9.78, 10.655, 6.25], [5.85, 2.596, 13.043], [5.396, 13.028, 7.218], [3.525, 3.06, 7.902], [4.284, 4.83, 4.945], [0.754, 2.535, 6.559], [12.519, 13.282, 13.069], [11.871, 5.006, 12.68], [1.13, 6.934, 0.544], [11.063, 4.726, 2.782], [10.437, 0.42, 11.514], [13.065, 13.079, 8.602], [4.791, 6.047, 1.484], [0.407, 3.929, 1.637], [6.868, 2.379, 2.593], [8.717, 6.038, 3.42], [6.436, 3.186, 5.333], [2.451, 1.59, 4.554], [6.802, 9.428, 2.995], [1.955, 4.094, 11.752], [7.895, 12.725, 0.273], [6.213, 13.487, 10.859], [6.037, 10.443, 7.873], [2.806, 1.045, 9.719], [11.393, 7.643, 5.686], [4.537, 10.72, 13.529], [7.871, 13.518, 4.408], [4.141, 9.519, 5.89], [8.562, 8.833, 13.107], [4.755, 6.707, 12.77], [2.372, 11.01, 9.546], [4.374, 7.066, 9.418], [2.868, 9.059, 3.031], [11.47, 1.583, 0.987], [8.296, 4.797, 13.687], [6.283, 3.347, 8.95]]}}, "run_times": ["a learned potential's quench at 0.5 K/ps in LAMMPS, 4 melts to a run, 4 runs (399 to 401 atoms): 6,727 to 6,851 s each on 4 vCPUs (AMD EPYC).", "a learned potential's quench of 6 small cells in LAMMPS (80 atoms): 259 s on 4 vCPUs (AMD EPYC).", "r²SCAN-D3 relaxation, 6 runs (78 to 83 atoms): 226 to 518 s each on 16 vCPUs (AMD EPYC).", "r²SCAN-D3 single point, 6 runs (78 to 83 atoms): 16 to 31 s each on 16 vCPUs (AMD EPYC, Intel Xeon).", "HSE06 single point, 6 runs (78 to 83 atoms): 39 to 78 s each on 16 vCPUs (AMD EPYC, Intel Xeon)."]}